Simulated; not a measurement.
{"reaction": "MoO2(acac)2 + AlH3 → MoH(O)2(acac) + AlH2(acac)", "what": "Exchange of ligands in the gas: acac on Mo changes places with H on the Al of AlH3.", "abbreviations": {"acac": "acetylacetonate, C5H7O2"}, "about": "One reaction of two uncharged molecules in the gas. The first is a precursor for atomic layer or chemical vapour deposition, a fragment of one or the product of its earlier exchanges, and the other a co-reactant, etchant, by-product or radical that it may meet. Such reactions run where doses overlap, and are only analogues of those on a surface. The reaction was listed by rule, so the same pair may react faster in another way, and its molecules may never have been made. Each is taken as a monomer, though some, such as BH3 and many of Al's, dimerise. Formulas show which atoms are joined, and no multiple bonds.", "method": {"program": "PySCF 2.15.1, in Gaussian basis sets with density fitting. Elements beyond Kr have scalar-relativistic core potentials, and lighter ones no relativity.", "search": "The learned potential OrbMol-v2 searched each molecule's shapes, conformers and spins. It sought the path from random guesses with the bonds half made, and by drawing the free molecules together, and followed each saddle down on both sides. Isomers of one complex are taken to interconvert freely.", "structures": "The lowest few forms of each molecule and the lowest path's saddles were relaxed in ωB97X-D3(BJ), in def2-TZVP with def2-SVP on C and H. So were that path's intermediates, and the reactants' complex and the deepest one where the potential binds them by over 34 kJ/mol, in one whole spin. That functional also gave the harmonic vibrations (by finite differences), the dipoles, the Mayer bond orders and the Hirshfeld charges, whose free atoms are spherical, spin-restricted Hartree–Fock ones. A structure that is marked as repeated is ωB97X-V's instead, as are its vibrations.", "energies": "Single points on those structures in def2-TZVPD, with no counterpoise correction. ωB97M-V is the main method, and each molecule has the spin that is lowest in it. Open shells are unrestricted, and so is a singlet saddle, pair's complex or molecule with a partly filled d shell, where ωB97X-D3(BJ) finds that lower. Those states were tested for stability only in that functional, from which the others start. The d⁰ molecules of Cr, Ru and Os were tested too, unless a doubt says otherwise, but are taken as open shells only where all four functionals prefer that by 8 kJ/mol or more, since exact exchange favours it. Other singlet molecules are restricted and untested. r²SCAN has no exact exchange, and usually puts barriers too low. Spin–orbit coupling is left out, but for the levels of free O, OH and halogen atoms, which are from separate first-order PBE0 runs in our DFT code.", "thermal_terms": "Ideal gases at 1 bar, of rigid rotors with unscaled harmonic vibrations, each in one conformer. The entropy of modes under about 100 cm⁻¹ is damped by Grimme's formula. All the methods share these terms.", "rates": "Transition-state theory from the free reactants over each saddle, with Eckart's tunnelling. That is in series with their meeting, as hard spheres 5 Å across, and with the products' parting, by detailed balance with such a meeting (or for a single product, with its falling apart at kT/h). They're forward rates, in the limit of high pressure, with any complex in a steady state. An error of 10 kJ/mol changes one eightfold at 300 °C. The shared entropies' error can be tenfold too, and isn't in the spread."}, "known_errors": ["Against measurements on small molecules, ωB97M-V missed three of our five marks. Its reaction enthalpies are off by 7 kJ/mol on average (8%) in 27 cases with no transition metal, which passed, and by 20 (24%) in 14 with one, which missed. Its 16 rates of abstraction are off threefold on average, which passed. Its 12 other rates are off twentyfold, and their changes between like cases by 106%, which missed. The worst are its only two of transition metals: Ti(NMe2)4 with NH3 is ten million times too slow, for no known reason, and Fe(CO)4 with H2, which changes spin, 20,000 times too fast. Its 20 activation energies are off by 7 kJ/mol (42%), which missed. In that order CCSD(T), which lacks that Ti case, is off by 6%, 16%, elevenfold, eightfold and 21%. Four more cases have no calculated rate. Nearly all the rates are of silanes and germanes, and none is of Mo, W, Ru, Rh or Ir, nor of an exchange between centres, a silylation, an addition to an oxo or a transfer of O.", "In 47 random cases with a rate, most of them small, a separate search from other random starts gave one over ten times higher in 1 (2%), by 300,000 times, and over ten times lower in 2.", "DFT refines only the potential's lowest saddle for a stage, unless that fails. "], "molecules": {"MoO2(acac)2": {"spin": "singlet", "reacting_bonds": ["Mo–O 2.00 Å, order 0.58; summed over that group's 2 donor atoms, 0.95"], "charges_e": ["Mo +0.93"], "dipole_D": 7.13, "symmetry_number": 2}, "AlH3": {"spin": "singlet", "reacting_bonds": ["Al–H 1.59 Å, order 0.95"], "charges_e": ["Al +0.49"], "dipole_D": 0.0, "symmetry_number": 6}, "MoH(O)2(acac)": {"spin": "singlet", "reacting_bonds": ["Mo–H 1.70 Å, order 0.92"], "charges_e": ["Mo +0.86"], "dipole_D": 7.34, "symmetry_number": 1}, "AlH2(acac)": {"spin": "singlet", "reacting_bonds": ["Al–O 1.84 Å, order 0.69; summed over that group's 2 donor atoms, 1.38"], "charges_e": ["Al +0.41"], "dipole_D": 5.37, "symmetry_number": 2}}, "reaction_enthalpy_at_298_K_kJ_mol": {"ωB97M-V": -145.9, "PW6B95-D3(BJ)": -145.2, "PBE0-D3(BJ)": -146.0, "r²SCAN-D4": -135.6, "range": "10.4 kJ/mol, 7% of their mean size", "signs": "agree"}, "of_which_zero_point_kJ_mol": 9.5, "reaction_entropy_at_298_K_J_mol_K": 37.8, "ωB97M-V_reaction_free_energy_at_1_bar_kJ_mol": {"100 °C": -160.2, "200 °C": -164.3, "300 °C": -168.3, "400 °C": -172.3}, "paths": [{"whole_spin": "singlet", "tries": 240, "path": "The lowest that one search found. A lower one may exist.", "another_search": "Those tries were in two searches, and the other's path is 2.7 powers of ten slower at 300 °C in ωB97M-V.", "stages": [{"saddle_between": "the reactants' complex and the products' complex, by descents in DFT", "imaginary_mode_cm-1": "222i", "enthalpy_over_the_free_reactants_at_298_K_kJ_mol": {"ωB97M-V": -68.4, "PW6B95-D3(BJ)": -73.7, "PBE0-D3(BJ)": -69.5, "r²SCAN-D4": -77.1, "range": "8.7 kJ/mol, 12% of their mean size", "signs": "agree"}, "of_which_zero_point_kJ_mol": 14.8, "entropy_at_298_K_J_mol_K": -172.1, "parting": ["Mo–O 2.12 Å, order 0.49; summed over that group's 2 donor atoms, 0.85", "Al–H 1.97 Å, order 0.20"], "forming": ["Mo–H 1.73 Å, order 0.76", "Al–O 2.45 Å, order 0.11"], "other_bonds_between_the_two": ["Mo–Al 2.82 Å, order 0.24", "O–Al 1.76 Å, order 0.89"], "charge_on_the_first_reactants_atoms_e": 0.02, "structure_Å": "Mo 0.00 0.00 0.00; C 2.43 -2.76 -2.68; H 1.84 -2.60 -3.60; H 2.78 -3.80 -2.64; H 3.29 -2.08 -2.74; C 1.59 -2.38 -1.50; O 1.13 -1.18 -1.52; C 1.34 -3.29 -0.47; H 1.78 -4.28 -0.55; C 0.57 -3.00 0.68; C 0.39 -4.06 1.74; H 0.82 -3.69 2.68; H -0.69 -4.21 1.91; H 0.86 -5.01 1.46; O -0.02 -1.91 0.93; C 4.15 -0.48 0.99; H 4.11 -0.77 2.06; H 4.11 -1.41 0.40; H 5.10 0.04 0.80; C 2.95 0.37 0.67; O 1.82 -0.24 0.86; C 3.07 1.67 0.25; H 4.07 2.11 0.14; C 1.92 2.51 0.14; C 2.08 3.99 -0.07; H 1.44 4.53 0.65; H 1.71 4.23 -1.08; H 3.12 4.32 0.03; O 0.75 2.07 0.23; O -0.43 0.86 -1.57; O -1.15 0.40 1.12; Al -0.93 -0.45 -2.62; H -1.12 -1.08 -0.76; H -0.10 -0.84 -3.92; H -2.49 -0.74 -2.66"}]}], "rates": {"caution": "Some of these results are doubtful; see the notes after them.", "°C": [100, 200, 300, 400], "log10_rate_constant_cm3_per_molecule_and_s": {"ωB97M-V": [-9.4, -9.3, -9.4, -9.8], "PW6B95-D3(BJ)": [-9.4, -9.3, -9.3, -9.6], "PBE0-D3(BJ)": [-9.4, -9.3, -9.4, -9.8], "r²SCAN-D4": [-9.4, -9.3, -9.3, -9.5], "range": [0.0, 0.0, 0.1, 0.3]}, "ωB97M-V_log10_chance_per_collision": [0.0, 0.0, -0.1, -0.6], "ωB97M-V_limited_at_300_°C_by": "the reactants' meeting, so this is only a ceiling, and the need to line up can make the real rate far lower", "ωB97M-V_tunnelling_factor_at_the_highest_saddle": [1.0, 1.0, 1.0, 1.0], "notes_on_the_results": {"caution": ["The other search's path has a saddle, whose enthalpy in ωB97M-V is -35 kJ/mol over the free reactants, and gives a log10 rate constant of -12.1 at 300 °C. The path here may go through as narrow a pass, whose entropy its ceiling leaves out, so the real rate may be as low as that."]}}, "doubts": ["Some of these results are doubtful; see the notes after them."], "notes_on_the_results": {"doubts": ["Its highest saddle lies below the free reactants in electronic energy, where transition-state theory overstates the rate. No barrier was sought on the way into the complex before it.", "The other search's path has a saddle, whose enthalpy in ωB97M-V is -35 kJ/mol over the free reactants, and gives a log10 rate constant of -12.1 at 300 °C. The path here may go through as narrow a pass, whose entropy its ceiling leaves out, so the real rate may be as low as that."]}, "run_times": ["search over shapes, conformers and spins, with the learned potential OrbMol-v2 (31 atoms): 189 s on 16 vCPUs (AMD EPYC).", "ωB97X-D3(BJ) relaxations and vibrations, and single points in four functionals, in PySCF (31 atoms): 3,719 s on 32 vCPUs (AMD EPYC).", "search over shapes, conformers and spins, with the learned potential OrbMol-v2, 3 runs (4 to 18 atoms): 13 to 60 s each on 4 vCPUs (AMD EPYC, Intel Xeon).", "ωB97X-D3(BJ) relaxations and vibrations, and single points in four functionals, in PySCF (4 atoms): 15 s on 4 vCPUs (AMD EPYC).", "ωB97X-D3(BJ) relaxations and vibrations, and single points in four functionals, in PySCF, 2 runs (17 to 18 atoms): 460 to 1,320 s each on 8 vCPUs (AMD EPYC, Intel Xeon).", "search for a reaction's path, with the learned potential OrbMol-v2, 2 runs (35 atoms): 3,396 to 4,013 s each on 16 vCPUs (AMD EPYC).", "ωB97X-D3(BJ) saddle search and vibrations, and single points in four functionals, in PySCF, 2 runs (35 atoms): 13,409 to 18,879 s each on 32 vCPUs (AMD EPYC, Intel Xeon).", "ωB97X-D3(BJ) relaxation of a complex, its vibrations, and single points in four functionals, in PySCF, 4 runs (35 atoms): 7,107 to 10,898 s each on 32 vCPUs (AMD EPYC, Intel Xeon).", "ωB97X-V relaxation of a complex, its vibrations, and single points in four functionals, in PySCF, 4 runs (35 atoms): 14,875 to 18,809 s each on 32 vCPUs (AMD EPYC, Intel Xeon)."]}